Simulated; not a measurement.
{"reaction": "HfCpCl3 + cyclo[OSiH2OSiH2OSiH2] → Hf(OSiH2OSiH2OSiH2Cl)CpCl2", "site": "cyclo[OSiH2OSiH2OSiH2] stands for a siloxane ring of three Si. The surface is silica.", "what": "Exchange, which opens the ring. It breaks Hf–Cl and Si–O, and makes Hf–O and Si–Cl.", "abbreviations": {"Cp": "cyclopentadienyl, C5H5"}, "about": "In area-selective deposition, unwanted growth often starts at a few sites or flaws of the surface that should stay bare. This is one first reaction at such a site, of a precursor, a fragment of one, an inhibitor, a co-reactant or a by-product. The second reactant is a small molecule that stands for one site of a surface, and its other groups only cap the bonds that would go on into the solid. It's free in the gas, so it lacks the solid's stiffness, crowding and neighbouring sites, and a cap that bends round and binds can set a value or a trend. Each molecule is taken as a monomer, though some dimerise, as many of Al's do. The entropies and rates are those of two free molecules, so they don't give a chance of sticking to a surface. The reaction was listed by rule, so the same pair may react faster in another way, and its molecules may never have been made. A complex may be held by a cap, and needn't be the lowest. Formulas show which atoms were joined at the start, and no multiple bonds.", "method": {"program": "PySCF 2.15.1, in Gaussian basis sets with density fitting. Elements beyond Kr have scalar-relativistic core potentials, and lighter ones no relativity.", "search": "The learned potential OrbMol-v2 searched each molecule's shapes, conformers and spins. It sought the path from random guesses with the bonds half made, and by drawing the free molecules together, and followed each saddle down on both sides. Isomers of one complex are taken to interconvert freely.", "structures": "The lowest few forms of each molecule and the lowest path's saddles were relaxed in ωB97X-D3(BJ), in def2-TZVP with def2-SVP on C and H. So were that path's intermediates, and the reactants' complex and the deepest one where the potential binds them by over 34 kJ/mol, in one whole spin. That functional also gave the harmonic vibrations (by finite differences), the dipoles, the Mayer bond orders and the Hirshfeld charges, whose free atoms are spherical, spin-restricted Hartree–Fock ones.", "energies": "Single points on those structures in def2-TZVPD, with no counterpoise correction. ωB97M-V is the main method, and each molecule has the spin that is lowest in it. Open shells are unrestricted, and so is a singlet saddle, pair's complex or molecule with a partly filled d shell, where ωB97X-D3(BJ) finds that lower. Those states were tested for stability only in that functional, from which the others start. The d⁰ molecules of Cr, Ru and Os were tested too, unless a doubt says otherwise, but are taken as open shells only where all four functionals prefer that by 8 kJ/mol or more, since exact exchange favours it. Other singlet molecules are restricted and untested. r²SCAN has no exact exchange, and usually puts barriers too low. Spin–orbit coupling is left out, but for the levels of free O, OH and halogen atoms, which are from separate first-order PBE0 runs in our DFT code.", "thermal_terms": "Ideal gases at 1 bar, of rigid rotors with unscaled harmonic vibrations, each in one conformer. The entropy of modes under about 100 cm⁻¹ is damped by Grimme's formula. All the methods share these terms.", "rates": "Transition-state theory from the free reactants over each saddle, with Eckart's tunnelling. That is in series with their meeting, as hard spheres 5 Å across, and with the products' parting, by detailed balance with such a meeting (or for a single product, with its falling apart at kT/h). They're forward rates, in the limit of high pressure, with any complex in a steady state. An error of 10 kJ/mol changes one eightfold at 300 °C. The shared entropies' error can be tenfold too, and isn't in the spread."}, "known_errors": ["Against measurements on small molecules, ωB97M-V missed three of our five marks. Its reaction enthalpies are off by 7 kJ/mol on average (8%) in 27 cases with no transition metal, which passed, and by 20 (24%) in 14 with one, which missed. Its 16 rates of abstraction are off threefold on average, which passed. Its 12 other rates are off twentyfold, and their changes between like cases by 106%, which missed. The worst are its only two of transition metals: Ti(NMe2)4 with NH3 is ten million times too slow, for no known reason, and Fe(CO)4 with H2, which changes spin, 20,000 times too fast. Its 20 activation energies are off by 7 kJ/mol (42%), which missed. In that order CCSD(T), which lacks that Ti case, is off by 6%, 16%, elevenfold, eightfold and 21%. Four more cases have no calculated rate. Nearly all the rates are of silanes and germanes, and none is of Mo, W, Ru, Rh or Ir, nor of an exchange between centres, a silylation, an addition to an oxo or a transfer of O.", "In 47 random cases with a rate, most of them small, a separate search from other random starts gave one over ten times higher in 1 (2%), by 300,000 times, and over ten times lower in 2.", "DFT refines only the potential's lowest saddle for a stage, unless that fails. ", "No site's model was checked against a measurement on a surface. So a small difference between two sites may be chance."], "molecules": {"HfCpCl3": {"spin": "singlet", "reacting_bonds": ["Hf–Cl 2.35 Å, order 1.10"], "charges_e": ["Hf +0.56"], "dipole_D": 4.32, "symmetry_number": 1}, "cyclo[OSiH2OSiH2OSiH2]": {"spin": "singlet", "reacting_bonds": ["Si–O 1.64 Å, order 1.11"], "charges_e": ["Si +0.51"], "dipole_D": 0.0, "symmetry_number": 6}, "Hf(OSiH2OSiH2OSiH2Cl)CpCl2": {"spin": "singlet", "reacting_bonds": ["Hf–O 1.93 Å, order 1.02", "Si–Cl 2.07 Å, order 1.06"], "charges_e": ["Hf +0.63", "Si +0.43"], "dipole_D": 2.91, "symmetry_number": 1}}, "the_parted_bond_in_the_product": "Hf–Cl 3.95 Å, order 0.06", "reaction_enthalpy_at_298_K_kJ_mol": {"ωB97M-V": -20.9, "PW6B95-D3(BJ)": -22.4, "PBE0-D3(BJ)": -19.8, "r²SCAN-D4": -16.3, "range": "6.1 kJ/mol, 31% of their mean size", "signs": "agree"}, "of_which_zero_point_kJ_mol": 0.9, "reaction_entropy_at_298_K_J_mol_K": -166.6, "ωB97M-V_reaction_free_energy_at_1_bar_kJ_mol": {"100 °C": 42.6, "200 °C": 61.1, "300 °C": 79.5, "400 °C": 98.0}, "paths": [{"whole_spin": "singlet", "tries": 224, "path": "The lowest found. A lower one may exist.", "stages": [{"saddle_between": "the reactants' complex and the product, by descents on the potential, whose saddle is like this one", "imaginary_mode_cm-1": "101i", "enthalpy_over_the_free_reactants_at_298_K_kJ_mol": {"ωB97M-V": 47.5, "PW6B95-D3(BJ)": 43.3, "PBE0-D3(BJ)": 48.0, "r²SCAN-D4": 54.8, "range": "11.5 kJ/mol, 24% of their mean size", "signs": "agree"}, "of_which_zero_point_kJ_mol": 4.4, "entropy_at_298_K_J_mol_K": -205.6, "parting": ["Hf–Cl 2.55 Å, order 0.54", "Si–O 1.88 Å, order 0.63"], "forming": ["Hf–O 2.15 Å, order 0.47", "Si–Cl 2.32 Å, order 0.69"], "charge_on_the_first_reactants_atoms_e": 0.14, "structure_Å": "Hf 0.00 0.00 0.00; C -1.31 -1.83 -1.07; H -1.38 -2.79 -0.57; C -2.21 -0.74 -0.90; H -3.08 -0.73 -0.25; C -1.75 0.33 -1.71; H -2.20 1.32 -1.78; C -0.58 -0.10 -2.38; H 0.03 0.51 -3.05; C -0.31 -1.43 -1.99; H 0.54 -2.03 -2.31; Cl 0.61 -1.88 1.61; Cl -0.01 2.39 0.15; Cl 2.30 -0.08 -0.58; O -2.37 -1.75 3.13; Si -0.86 -1.10 3.22; H -0.18 -2.13 4.04; H -0.70 0.10 4.09; O -1.17 0.11 1.80; Si -2.30 1.33 2.06; H -2.81 1.78 0.76; H -1.73 2.41 2.89; O -3.53 0.61 2.86; Si -3.82 -1.00 3.02; H -4.52 -1.50 1.81; H -4.63 -1.23 4.23"}]}], "rates": {"°C": [100, 200, 300, 400], "log10_rate_constant_cm3_per_molecule_and_s": {"ωB97M-V": [-23.8, -22.2, -21.1, -20.4], "PW6B95-D3(BJ)": [-23.2, -21.8, -20.8, -20.0], "PBE0-D3(BJ)": [-23.9, -22.3, -21.2, -20.4], "r²SCAN-D4": [-24.8, -23.0, -21.8, -20.9], "range": [1.6, 1.2, 1.0, 0.9]}, "ωB97M-V_log10_chance_per_collision": [-14.2, -12.6, -11.6, -10.8], "ωB97M-V_limited_at_300_°C_by": "a saddle", "ωB97M-V_tunnelling_factor_at_the_highest_saddle": [1.0, 1.0, 1.0, 1.0]}, "run_times": ["search over shapes, conformers and spins, with the learned potential OrbMol-v2, 2 runs (12 to 14 atoms): 23 to 55 s each on 4 vCPUs (AMD EPYC, Intel Xeon).", "ωB97X-D3(BJ) relaxations and vibrations, and single points in four functionals, in PySCF, 2 runs (12 to 14 atoms): 376 to 1,043 s each on 8 vCPUs (AMD EPYC).", "search over shapes, conformers and spins, with the learned potential OrbMol-v2 (26 atoms): 345 s on 16 vCPUs (AMD EPYC).", "ωB97X-D3(BJ) relaxations and vibrations, and single points in four functionals, in PySCF (26 atoms): 5,325 s on 32 vCPUs (Intel Xeon).", "search for a reaction's path, with the learned potential OrbMol-v2, 2 runs (26 atoms): 1,406 to 1,424 s each on 16 vCPUs (AMD EPYC).", "ωB97X-D3(BJ) saddle search and vibrations, and single points in four functionals, in PySCF (26 atoms): 3,305 s on 32 vCPUs (AMD EPYC)."]}